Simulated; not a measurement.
{"formula": "NaAgCO3", "space_group": "C2/c", "property": "Bader charges", "method": {"name": "r²SCAN, with Bader's analysis of the density", "program": "our DFT code", "known_error": "In our tests on over 100 crystals, our DFT code's and VASP's mean charges of an element differed by 0.01 e in the median, and by about 0.3 e at most, in perchlorates, where our DFT code's match a calculation with all the electrons."}, "notes": ["Sites are numbered by element in the order of the structure's list, and are given only where an element's atoms differ by 0.05 e or more.", "A Bader charge is not an oxidation state: in a salt it's usually smaller, and in an alloy it also counts how the atoms share the space.", "Our own script averages the atoms' charges, and gives any maximum of the density on a bond between two like atoms of a non-metal or metalloid to those atoms.", "The remaining notes are on the crystal's structure and ground state.", "r²SCAN puts Cu's and Ag's filled d levels too high, so such a compound's gap is typically 0.8 to 1.5 eV too narrow, and can close."], "structure": {"cell": {"a": 20.205, "b": 5.99, "c": 5.187, "beta": 103.23}, "sites": [["Na", "8f", 0.1879, 0.21, 0.1773], ["Ag", "4e", 0, 0.1451, 0.25], ["Ag", "4e", 0, 0.6383, 0.25], ["C", "8f", 0.1357, 0.236, 0.64], ["O", "8f", 0.1036, 0.1429, 0.4216], ["O", "8f", 0.106, 0.3525, 0.7897], ["O", "8f", 0.1998, 0.2068, 0.709]], "relaxed_in": "r²SCAN", "starting_structure": "a guess, made by putting other elements into another crystal's structure, and relaxing or resizing it with learned potentials"}, "values": {"mean_charges_e": {"Na": 0.9, "Ag": 0.56, "C": 2.35, "O": -1.27}, "charges_of_unlike_sites_e": {"O1": -1.24, "O2": -1.23, "O3": -1.35}, "mean_basin_volumes_Å3": {"Na": 8.8, "Ag": 18.2, "C": 3.0, "O": 15.5}}, "ground_state": {"method": "r²SCAN", "program": "our DFT code", "energy_above_hull_meV_per_atom": 7, "magnetic_order": "none"}, "notes_on_the_results": {"notes": ["The remaining notes are on the crystal's structure and ground state.", "The crystal's relaxation began in space group P1 with 24 atoms in the primitive cell, and ended within 0.03 Å of the higher symmetry of space group C2/c.", "The crystal lies 7 meV per atom above another structure of this formula, one from our own calculations in space group P2_1/c."]}, "run_times": {"this_property": ["Our DFT code, r²SCAN single point with Bader charges (24 atoms, 120 k-points): 12 s on 16 vCPUs (AMD EPYC)."]}}